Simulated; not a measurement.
{"series": "Wet etching by F⁻, with 1 further water molecule: Si(OH)₃ bound to a bridging C", "what_changes": "the group that leaves", "about": "These values are gathered from the members' own records, and the series may have further members that aren't given here. A pair of members is compared in the methods that have both. The methods disagree on it if two put it in opposite orders, each by more than any stated margin, and it's otherwise too close to tell if one is within that margin. Signs are counted likewise. A percentage is null where the mean size is within the margin. Agreement between methods doesn't show that they're right.", "quantities": [{"quantity": "the free-energy barrier at 25 °C, in kJ/mol, as the largest rise from the separate reactants, their complex or an intermediate", "methods_and_checks": ["Each cluster is a free molecule, whose name gives the bond that breaks after a dash, or as atoms 1 and 2 of its SMILES, and one step's rate isn't a film's etch rate. The functionals' values are def2-TZVPD single points by PySCF 2.15.1, in SMD water unless another continuum is named, on B3LYP-D4's structures, which a learned potential proposed, and with B3LYP-D4's vibrations. Any CCSD(T) is Psi4 1.11's DLPNO, with MP2's correction to the basis limit and ωB97M-V's solvation. The separate reactants are the cluster alone, and the etchant with its waters, each at 1 mol/L but for water, which is pure. Every method's barrier is along the path whose top is the lowest found by ωB97M-V, though it may start from a minimum beside that path, and every method's highest free energy is on that same path, which needn't be the lowest by the other methods. These calculations missed their check against measurements. ωB97M-V's barriers are 13 kJ/mol (17%) off on average for molecules in water, and order 49 of 53 clearly different pairs rightly, but its differences are about as far off as the measured ones are large. Against films' etch rates it's 27 kJ/mol (30%) off for Si, Ge and their compounds, and 44 (54%) too low for metals' oxides. It orders only 24 of 35 clear pairs of films rightly, and wrongly makes nitride faster than silica in dilute HF, and Ge slower than Si in H₂O₂.", "The continuum alone hydrates a small ion too weakly, so with few waters the separate reactants lie too high, by tens of kJ/mol where there are none, and the levels above them are too low. The barrier can still be much higher, with so little water to carry a proton or hydrate the group that leaves."], "members": [{"member": "Si(OH)₃–CH₃", "note": "Associative. Its record lists a doubt.", "ωB97M-V": 134.8, "PBE0-D3(BJ)": 139.3, "r²SCAN-D4": 130.3, "LC-ωPBE-D3(BJ)": 149.8, "CCSD(T)": 133.5, "ωB97M-V in C-PCM": 135.3}, {"member": "Si(OH)₃–CH₂SiH₃", "note": "Associative. Its record lists a doubt.", "ωB97M-V": 103.5, "PBE0-D3(BJ)": 107.7, "r²SCAN-D4": 103.1, "LC-ωPBE-D3(BJ)": 118.9, "CCSD(T)": 99.3, "ωB97M-V in C-PCM": 104.2}], "agreement": {"margin": 4.0, "all methods": {"on_each_member's_sign": {"agree": 2, "disagree": 0}, "on_each_pair's_order": {"agree": 1, "disagree": 0}}, "PBE0-D3(BJ) against ωB97M-V": {"on_each_member's_sign": {"agree": 2, "disagree": 0}, "on_each_pair's_order": {"agree": 1, "disagree": 0}, "mean_difference": 4.35, "mean_absolute_difference_as_percent_of_the_mean_size": 3.7, "mean_absolute_difference_in_changes_between_members_as_percent_of_their_mean_size": 1.0}, "r²SCAN-D4 against ωB97M-V": {"on_each_member's_sign": {"agree": 2, "disagree": 0}, "on_each_pair's_order": {"agree": 1, "disagree": 0}, "mean_difference": -2.45, "mean_absolute_difference_as_percent_of_the_mean_size": 2.1, "mean_absolute_difference_in_changes_between_members_as_percent_of_their_mean_size": 13.1}, "LC-ωPBE-D3(BJ) against ωB97M-V": {"on_each_member's_sign": {"agree": 2, "disagree": 0}, "on_each_pair's_order": {"agree": 1, "disagree": 0}, "mean_difference": 15.2, "mean_absolute_difference_as_percent_of_the_mean_size": 12.8, "mean_absolute_difference_in_changes_between_members_as_percent_of_their_mean_size": 1.3}, "CCSD(T) against ωB97M-V": {"on_each_member's_sign": {"agree": 2, "disagree": 0}, "on_each_pair's_order": {"agree": 1, "disagree": 0}, "mean_difference": -2.75, "mean_absolute_difference_as_percent_of_the_mean_size": 2.3, "mean_absolute_difference_in_changes_between_members_as_percent_of_their_mean_size": 9.3}, "ωB97M-V in C-PCM against ωB97M-V": {"on_each_member's_sign": {"agree": 2, "disagree": 0}, "on_each_pair's_order": {"agree": 1, "disagree": 0}, "mean_difference": 0.6, "mean_absolute_difference_as_percent_of_the_mean_size": 0.5, "mean_absolute_difference_in_changes_between_members_as_percent_of_their_mean_size": 0.6}}}, {"quantity": "the path's highest free energy above the separate reactants at 25 °C, in kJ/mol", "methods_and_checks": ["Each cluster is a free molecule, whose name gives the bond that breaks after a dash, or as atoms 1 and 2 of its SMILES, and one step's rate isn't a film's etch rate. The functionals' values are def2-TZVPD single points by PySCF 2.15.1, in SMD water unless another continuum is named, on B3LYP-D4's structures, which a learned potential proposed, and with B3LYP-D4's vibrations. Any CCSD(T) is Psi4 1.11's DLPNO, with MP2's correction to the basis limit and ωB97M-V's solvation. The separate reactants are the cluster alone, and the etchant with its waters, each at 1 mol/L but for water, which is pure. Every method's barrier is along the path whose top is the lowest found by ωB97M-V, though it may start from a minimum beside that path, and every method's highest free energy is on that same path, which needn't be the lowest by the other methods. These calculations missed their check against measurements. ωB97M-V's barriers are 13 kJ/mol (17%) off on average for molecules in water, and order 49 of 53 clearly different pairs rightly, but its differences are about as far off as the measured ones are large. Against films' etch rates it's 27 kJ/mol (30%) off for Si, Ge and their compounds, and 44 (54%) too low for metals' oxides. It orders only 24 of 35 clear pairs of films rightly, and wrongly makes nitride faster than silica in dilute HF, and Ge slower than Si in H₂O₂.", "The continuum alone hydrates a small ion too weakly, so with few waters the separate reactants lie too high, by tens of kJ/mol where there are none, and the levels above them are too low. The barrier can still be much higher, with so little water to carry a proton or hydrate the group that leaves."], "members": [{"member": "Si(OH)₃–CH₃", "ωB97M-V": 124.6, "PBE0-D3(BJ)": 125.5, "r²SCAN-D4": 111.6, "LC-ωPBE-D3(BJ)": 143.2, "CCSD(T)": 122.8, "ωB97M-V in C-PCM": 121.7}, {"member": "Si(OH)₃–CH₂SiH₃", "ωB97M-V": 92.2, "PBE0-D3(BJ)": 92.5, "r²SCAN-D4": 82.6, "LC-ωPBE-D3(BJ)": 111.3, "CCSD(T)": 88.0, "ωB97M-V in C-PCM": 89.4}], "agreement": {"margin": 4.0, "all methods": {"on_each_member's_sign": {"agree": 2, "disagree": 0}, "on_each_pair's_order": {"agree": 1, "disagree": 0}}, "PBE0-D3(BJ) against ωB97M-V": {"on_each_member's_sign": {"agree": 2, "disagree": 0}, "on_each_pair's_order": {"agree": 1, "disagree": 0}, "mean_difference": 0.6, "mean_absolute_difference_as_percent_of_the_mean_size": 0.6, "mean_absolute_difference_in_changes_between_members_as_percent_of_their_mean_size": 1.9}, "r²SCAN-D4 against ωB97M-V": {"on_each_member's_sign": {"agree": 2, "disagree": 0}, "on_each_pair's_order": {"agree": 1, "disagree": 0}, "mean_difference": -11.3, "mean_absolute_difference_as_percent_of_the_mean_size": 10.4, "mean_absolute_difference_in_changes_between_members_as_percent_of_their_mean_size": 10.5}, "LC-ωPBE-D3(BJ) against ωB97M-V": {"on_each_member's_sign": {"agree": 2, "disagree": 0}, "on_each_pair's_order": {"agree": 1, "disagree": 0}, "mean_difference": 18.8, "mean_absolute_difference_as_percent_of_the_mean_size": 17.4, "mean_absolute_difference_in_changes_between_members_as_percent_of_their_mean_size": 1.5}, "CCSD(T) against ωB97M-V": {"on_each_member's_sign": {"agree": 2, "disagree": 0}, "on_each_pair's_order": {"agree": 1, "disagree": 0}, "mean_difference": -3.0, "mean_absolute_difference_as_percent_of_the_mean_size": 2.8, "mean_absolute_difference_in_changes_between_members_as_percent_of_their_mean_size": 7.4}, "ωB97M-V in C-PCM against ωB97M-V": {"on_each_member's_sign": {"agree": 2, "disagree": 0}, "on_each_pair's_order": {"agree": 1, "disagree": 0}, "mean_difference": -2.85, "mean_absolute_difference_as_percent_of_the_mean_size": 2.6, "mean_absolute_difference_in_changes_between_members_as_percent_of_their_mean_size": 0.3}}}]}